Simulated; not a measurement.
{"series": "Adsorption of the β-diketones on hydroxylated monoclinic HfO₂(-111), with 2.3 terminal OH and 2.3 bridging OH per nm²", "what_changes": "the end groups", "about": "These values are gathered from the members' own records, and the series may have further members that aren't given here. A pair of members is compared in the methods that have both. The methods disagree on it if two put it in opposite orders, each by more than any stated margin, and it's otherwise too close to tell if one is within that margin. Signs are counted likewise. A percentage is null where the mean size is within the margin. Agreement between methods doesn't show that they're right.", "quantities": [{"quantity": "adsorption energy, in eV", "methods_and_checks": ["Plane-wave PAW DFT, with one adsorbate in a periodic slab's cell. A learned potential proposed the poses, r²SCAN+rVV10 relaxed the best, and the other functionals took its lowest structure, which they relaxed again on metals and left as it was elsewhere, so another form may be lower in them. Each value is for the lowest structure found in which the adsorbate stays whole, counted from the clean slab and the free adsorbate, and is negative for binding. A member that reacted in every start, or in effect in its lowest structure, is missing. Reactions weren't searched for and no barrier was calculated, so a member with no remark on a lower product may be only metastable too. Members can also differ in their cell, as each one's coverage shows, and unlike surfaces in their slab's thickness and in how fully they're ended."], "members": [{"member": "Hacac", "note": "0.8 per nm²; O bonded to the surface's Hf at 2.09 Å, with 1 O–H bond of the slab opened; the search also met a lower product of a reaction, at -2.06 eV in r²SCAN+rVV10; its class is unchecked against measurements", "r²SCAN+rVV10": -1.52, "rev-vdW-DF2": -1.12, "RPBE-D3": -0.76, "HSE06-D3": -1.59, "ωB97M-V": -1.68}, {"member": "Htfac", "note": "0.8 per nm²; O bonded to the surface's Hf at 2.14 Å; the search also met a lower product of a reaction, at -2.17 eV in r²SCAN+rVV10; its class is unchecked against measurements", "r²SCAN+rVV10": -1.46, "rev-vdW-DF2": -1.05, "HSE06-D3": -1.44, "ωB97M-V": -1.62}, {"member": "Hhfac", "note": "0.8 per nm²; O bonded to the surface's Hf at 2.11 Å, hydrogen-bonded, with 1 Hf–O and 1 O–H bonds of the slab opened; the search also met a lower product of a reaction, at -2.26 eV in r²SCAN+rVV10; its class is unchecked against measurements", "r²SCAN+rVV10": -1.79, "rev-vdW-DF2": -1.26, "RPBE-D3": -0.78, "HSE06-D3": -1.69, "ωB97M-V": -1.99}, {"member": "Hthd", "note": "0.6 per nm²; O bonded to the surface's Hf at 2.31 Å, hydrogen-bonded; the search also met a lower product of a reaction, at -2.08 eV in r²SCAN+rVV10; its class is unchecked against measurements", "r²SCAN+rVV10": -1.75, "rev-vdW-DF2": -1.38, "RPBE-D3": -1.3, "HSE06-D3": -1.78, "ωB97M-V": -1.87}]}]}